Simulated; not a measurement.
{"formula": "Cs3MoReO8", "space_group": "R3m", "property": "effective masses", "method": {"name": "r²SCAN without spin–orbit coupling or phonons, as the bare bands' conductivity masses, averaged over each edge's carriers at 300 K", "program": "The DFT code and BoltzTraP2 26.3.1"}, "notes": ["A carrier's mass is the harmonic mean over directions.", "The distance to the next band is the least at one k-point, among the states within 0.1 eV of the edge.", "A density-of-states mass gives the effective density of states at 300 K, and can lie under the conductivity mass where a band isn't parabolic.", "Spin–orbit coupling on its heavy atoms can change the masses markedly.", "Values are capped at 50 mₑ. A heavier mass is only rough, and the interpolation's noise can make it far too light.", "Coordinates of k are in the reciprocal axes of the conventional cell.", "The remaining notes are on the crystal's structure and ground state.", "In a wide-gap oxide of Ti, V, Nb, Ta, Mo or W, the gap in r²SCAN is typically 0 to 15% below the measured edge of absorption, by our tests."], "caution": "Some of these results are doubtful; see the notes after them.", "values": {"electron_mass_mₑ": 26, "electron_masses_by_direction_mₑ": {"in the ab plane": 22, "along c": 38}, "electron_density_of_states_mass_mₑ": 20, "effective_density_of_conduction_states_at_300_K_per_cm3": 2.2e+21, "conduction_bottom_at": "zone-boundary point k = (0.5, 0, 0.5)", "distance_to_the_next_conduction_band_eV": 0.0, "hole_mass_mₑ": 43, "hole_masses_by_direction_mₑ": {"in the ab plane": 40, "along c": "over 50"}, "hole_density_of_states_mass_mₑ": 36, "effective_density_of_valence_states_at_300_K_per_cm3": 5.3e+21, "valence_top_at": "near k = (0.29, 0.29, 1.5)", "distance_to_the_next_valence_band_eV": 0.0}, "structure": {"cell": {"a": 6.449, "c": 23.338}, "sites": [["Cs", "3a", 0, 0, 0], ["Cs", "3a", 0, 0, 0.1913], ["Cs", "3a", 0, 0, 0.4013], ["Mo", "3a", 0, 0, 0.7902], ["Re", "3a", 0, 0, 0.6043], ["O", "3a", 0, 0, 0.5305], ["O", "3a", 0, 0, 0.866], ["O", "9b", 0.1491, 0.8509, 0.7642], ["O", "9b", 0.187, 0.813, 0.2955]], "relaxed_in": "r²SCAN", "starting_structure": "a guess, made by putting other elements into another crystal's structure, and relaxing or resizing it with learned potentials"}, "ground_state": {"method": "r²SCAN", "program": "dft", "energy_above_hull_meV_per_atom": 0, "magnetic_order": "none"}, "notes_on_the_results": {"notes": ["Holes, whose edge lies at a point near k = (0.29, 0.29, 1.5): 40.4 mₑ in the ab plane and 51 along c, with a harmonic mean of 43.4. Their density-of-states mass, with all bands and valleys, is 35.6 mₑ. At the edge's own wavevector, the next band lies 0.08 eV lower. Among the states within 0.1 eV of the edge, that vertical distance falls to zero.", "A check of the slopes at some points suggests that the interpolation makes the holes about 8% too light."], "on_the_method": {"known_error": "We have no test on bands as narrow as its electrons' and holes', whose masses depend strongly on the functional, and whose real carriers often hop as small polarons."}}, "run_times": {"this_property": ["r²SCAN single point with band energies, 2 runs (13 atoms, 36 k-points): 9 s (bands at 1 k-point) and 16 s (bands at 28 k-points) on 4 vCPUs (Intel Xeon).", "r²SCAN single point with band energies, 3 runs (13 atoms, 36 k-points): from 22 s (bands at 121 k-points) to 27 s (bands at 320 k-points) on 16 vCPUs (Intel Xeon), summing to 75 s.", "BoltzTraP2, band interpolation and Boltzmann transport (13 atoms, 8 bands, 109 irreducible k-points): 8 s on 4 vCPUs (Intel Xeon).", "Together these used 22 vCPU-minutes."]}}